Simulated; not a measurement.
{"series": "On LiF(100), one Li atom takes one PEt₃ after another", "what_changes": "their number", "about": "These values are gathered from the members' own records, and the series may have further members that aren't given here. A pair of members is compared in the methods that have both. The methods disagree on it if two put it in opposite orders, each by more than any stated margin, and it's otherwise too close to tell if one is within that margin. Signs are counted likewise. A percentage is null where the mean size is within the margin. Agreement between methods doesn't show that they're right.", "quantities": [{"quantity": "the energy of the whole removal from this site, in eV", "methods_and_checks": ["A model of a step in thermal atomic layer etching. Materials and reagents are varied systematically, so this pair needn't be a known or workable etch. Each value is the energy of its equation's right side less the left, so a large positive one is a very unfavourable step. What isn't in square brackets is a gas. Each gas is the one written molecule, though some would condense or form dimers, as those of Al and Ga do strongly. Plane-wave PAW DFT, with no zero-point terms. Learned potentials proposed the structures, r²SCAN+rVV10 converged them, and any other method is a single point on those. RPBE has no dispersion term, so can put a state that dispersion binds, as it does a large adsorbed molecule, far too high. This sort of step hasn't been checked against measurements on surfaces. With two or more ligands on the atom, one search alone can miss a far lower form. "], "members": [{"member": "1", "note": "[surface] + PEt₃ → [vacancy] + LiF(PEt₃).", "r²SCAN+rVV10": 3.39, "HSE06-D3(BJ)": 3.37, "rev-vdW-DF2": 3.05, "RPBE": 2.58, "ωB97M-V": 3.32}, {"member": "2", "note": "[surface] + 2 PEt₃ → [vacancy] + LiF(PEt₃)₂.", "r²SCAN+rVV10": 2.69, "HSE06-D3(BJ)": 2.67, "rev-vdW-DF2": 2.45, "RPBE": 2.3, "ωB97M-V": 2.66}], "agreement": {"margin": 0.03, "all methods but RPBE": {"on_each_member's_sign": {"agree": 2, "disagree": 0}, "on_each_pair's_order": {"agree": 1, "disagree": 0}}, "all methods": {"on_each_member's_sign": {"agree": 2, "disagree": 0}, "on_each_pair's_order": {"agree": 1, "disagree": 0}}, "HSE06-D3(BJ) against r²SCAN+rVV10": {"on_each_member's_sign": {"agree": 2, "disagree": 0}, "on_each_pair's_order": {"agree": 1, "disagree": 0}, "mean_difference": -0.02, "mean_absolute_difference_as_percent_of_the_mean_size": 0.7, "mean_absolute_difference_in_changes_between_members_as_percent_of_their_mean_size": 0.0}, "rev-vdW-DF2 against r²SCAN+rVV10": {"on_each_member's_sign": {"agree": 2, "disagree": 0}, "on_each_pair's_order": {"agree": 1, "disagree": 0}, "mean_difference": -0.29, "mean_absolute_difference_as_percent_of_the_mean_size": 9.5, "mean_absolute_difference_in_changes_between_members_as_percent_of_their_mean_size": 14.3}, "ωB97M-V against r²SCAN+rVV10": {"on_each_member's_sign": {"agree": 2, "disagree": 0}, "on_each_pair's_order": {"agree": 1, "disagree": 0}, "mean_difference": -0.05, "mean_absolute_difference_as_percent_of_the_mean_size": 1.6, "mean_absolute_difference_in_changes_between_members_as_percent_of_their_mean_size": 5.7}, "RPBE against r²SCAN+rVV10": {"on_each_member's_sign": {"agree": 2, "disagree": 0}, "on_each_pair's_order": {"agree": 1, "disagree": 0}, "mean_difference": -0.6, "mean_absolute_difference_as_percent_of_the_mean_size": 19.7, "mean_absolute_difference_in_changes_between_members_as_percent_of_their_mean_size": 60.0}}}, {"quantity": "the energy of the whole removal from the bulk crystal, in eV", "methods_and_checks": ["A model of a step in thermal atomic layer etching. Materials and reagents are varied systematically, so this pair needn't be a known or workable etch. Each value is the energy of its equation's right side less the left, so a large positive one is a very unfavourable step. What isn't in square brackets is a gas. Each gas is the one written molecule, though some would condense or form dimers, as those of Al and Ga do strongly. Plane-wave PAW DFT, with no zero-point terms. Learned potentials proposed the structures, r²SCAN+rVV10 converged them, and any other method is a single point on those. RPBE has no dispersion term, so can put a state that dispersion binds, as it does a large adsorbed molecule, far too high. This sort of step hasn't been checked against measurements on surfaces. With two or more ligands on the atom, one search alone can miss a far lower form. "], "members": [{"member": "1", "note": "[Li's share of the crystal] + PEt₃ → LiF(PEt₃).", "r²SCAN+rVV10": 2.22, "HSE06-D3(BJ)": 2.27, "rev-vdW-DF2": 1.99, "RPBE": 1.67, "ωB97M-V": 2.18}, {"member": "2", "note": "[Li's share of the crystal] + 2 PEt₃ → LiF(PEt₃)₂.", "r²SCAN+rVV10": 1.53, "HSE06-D3(BJ)": 1.57, "rev-vdW-DF2": 1.39, "RPBE": 1.39, "ωB97M-V": 1.52}], "agreement": {"margin": 0.03, "all methods but RPBE": {"on_each_member's_sign": {"agree": 2, "disagree": 0}, "on_each_pair's_order": {"agree": 1, "disagree": 0}}, "all methods": {"on_each_member's_sign": {"agree": 2, "disagree": 0}, "on_each_pair's_order": {"agree": 1, "disagree": 0}}, "HSE06-D3(BJ) against r²SCAN+rVV10": {"on_each_member's_sign": {"agree": 2, "disagree": 0}, "on_each_pair's_order": {"agree": 1, "disagree": 0}, "mean_difference": 0.045, "mean_absolute_difference_as_percent_of_the_mean_size": 2.4, "mean_absolute_difference_in_changes_between_members_as_percent_of_their_mean_size": 1.4}, "rev-vdW-DF2 against r²SCAN+rVV10": {"on_each_member's_sign": {"agree": 2, "disagree": 0}, "on_each_pair's_order": {"agree": 1, "disagree": 0}, "mean_difference": -0.185, "mean_absolute_difference_as_percent_of_the_mean_size": 9.9, "mean_absolute_difference_in_changes_between_members_as_percent_of_their_mean_size": 13.0}, "ωB97M-V against r²SCAN+rVV10": {"on_each_member's_sign": {"agree": 2, "disagree": 0}, "on_each_pair's_order": {"agree": 1, "disagree": 0}, "mean_difference": -0.025, "mean_absolute_difference_as_percent_of_the_mean_size": 1.3, "mean_absolute_difference_in_changes_between_members_as_percent_of_their_mean_size": 4.3}, "RPBE against r²SCAN+rVV10": {"on_each_member's_sign": {"agree": 2, "disagree": 0}, "on_each_pair's_order": {"agree": 1, "disagree": 0}, "mean_difference": -0.345, "mean_absolute_difference_as_percent_of_the_mean_size": 18.4, "mean_absolute_difference_in_changes_between_members_as_percent_of_their_mean_size": 59.4}}}]}